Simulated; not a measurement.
{"series": "Br at the grain boundaries of Mo (bcc)", "what_changes": "the boundary", "about": "These values are gathered from the members' own records, and the series may have further members that aren't given here. A pair of members is compared in the methods that have both. The methods disagree on it if two put it in opposite orders, each by more than any stated margin, and it's otherwise too close to tell if one is within that margin. Signs are counted likewise. A percentage is null where the mean size is within the margin. Agreement between methods doesn't show that they're right.", "quantities": [{"quantity": "segregation energy, in eV: the guest's lowest form at the boundary less its lowest in the bulk, so negative where it's bound", "methods_and_checks": ["r²SCAN relaxations, from a learned potential's search, with the other methods as single points on those structures, scaled to their own lattices. They're at 0 K, with one guest in a small periodic cell. In our tests on 14 cases in metals, twice the area moved the lowest segregation energy by 0.04 eV on average (6% of the mean size, and at most 0.20 eV), and the change in the work of separation by 0.05 eV on average (5% of the mean size, and at most 0.39 eV). Harder searches on other potentials found a form over 0.05 eV lower, in the bulk or at the boundary, in none of 40 random cases, and on the faces in 1 of 40. This sort missed its lab check, of segregation energies in metals. Differences between guests' enthalpies in one metal were off by 0.43 eV, or 139% of their measured size. The median of three of our higher-energy boundaries stood for a polycrystal. Ours is the lowest site's energy at 0 K, while a measurement is made hot, and averages over many sites."], "members": [{"member": "Σ3 (112)[1-10] symmetric tilt boundary", "r²SCAN": -0.56, "PBEsol": -0.4, "RPBE": -0.44}, {"member": "Σ5 (310)[001] symmetric tilt boundary", "r²SCAN": -1.56, "PBEsol": -1.25, "RPBE": -1.33}, {"member": "Σ3 (111)[1-10] symmetric tilt boundary", "note": "In PBEsol, at the boundary, there's no value. Another form or spin state lies over 0.05 eV below r²SCAN's lowest there, in that method.", "r²SCAN": -1.45, "RPBE": -1.16}, {"member": "Σ9 (114)[1-10] symmetric tilt boundary", "r²SCAN": -1.84, "PBEsol": -1.38, "RPBE": -1.56}, {"member": "Σ5 (210)[001] symmetric tilt boundary", "r²SCAN": -2.13, "PBEsol": -1.69, "RPBE": -1.8}], "agreement": {"margin": 0.05, "all methods": {"on_each_member's_sign": {"agree": 5, "disagree": 0}, "on_each_pair's_order": {"agree": 10, "disagree": 0}}, "RPBE against r²SCAN": {"on_each_member's_sign": {"agree": 5, "disagree": 0}, "on_each_pair's_order": {"agree": 10, "disagree": 0}, "mean_difference": 0.25, "mean_absolute_difference_as_percent_of_the_mean_size": 16.6, "mean_absolute_difference_in_changes_between_members_as_percent_of_their_mean_size": 13.6}, "PBEsol against r²SCAN": {"on_each_member's_sign": {"agree": 4, "disagree": 0}, "on_each_pair's_order": {"agree": 6, "disagree": 0}, "mean_difference": 0.343, "mean_absolute_difference_as_percent_of_the_mean_size": 22.5, "mean_absolute_difference_in_changes_between_members_as_percent_of_their_mean_size": 20.6}}}, {"quantity": "change in the ideal work of separation, in eV for each guest, when the boundary is parted into two free faces, with the guest in its lowest form on or just under either face", "methods_and_checks": ["r²SCAN relaxations, from a learned potential's search, with the other methods as single points on those structures, scaled to their own lattices. They're at 0 K, with one guest in a small periodic cell. In our tests on 14 cases in metals, twice the area moved the lowest segregation energy by 0.04 eV on average (6% of the mean size, and at most 0.20 eV), and the change in the work of separation by 0.05 eV on average (5% of the mean size, and at most 0.39 eV). Harder searches on other potentials found a form over 0.05 eV lower, in the bulk or at the boundary, in none of 40 random cases, and on the faces in 1 of 40. This sort passed its lab check, of the sign of a guest's effect on cohesion in metals. Most of those measurements are loose, and the size of the change is unchecked."], "members": [{"member": "Σ3 (112)[1-10] symmetric tilt boundary", "r²SCAN": -6.13, "PBEsol": -5.44, "RPBE": -5.83}, {"member": "Σ5 (310)[001] symmetric tilt boundary", "r²SCAN": -5.1, "PBEsol": -4.56, "RPBE": -4.94}, {"member": "Σ3 (111)[1-10] symmetric tilt boundary", "note": "In PBEsol, at the boundary, there's no value. Another form or spin state lies over 0.05 eV below r²SCAN's lowest there, in that method.", "r²SCAN": -5.05, "RPBE": -4.87}, {"member": "Σ9 (114)[1-10] symmetric tilt boundary", "r²SCAN": -4.85, "PBEsol": -4.44, "RPBE": -4.7}, {"member": "Σ5 (210)[001] symmetric tilt boundary", "r²SCAN": -4.78, "PBEsol": -4.4, "RPBE": -4.63}], "agreement": {"margin": 0.05, "all methods": {"on_each_member's_sign": {"agree": 5, "disagree": 0}, "on_each_pair's_order": {"agree": 8, "disagree": 0, "too_close_to_tell": 2}}, "RPBE against r²SCAN": {"on_each_member's_sign": {"agree": 5, "disagree": 0}, "on_each_pair's_order": {"agree": 9, "disagree": 0, "too_close_to_tell": 1}, "mean_difference": 0.188, "mean_absolute_difference_as_percent_of_the_mean_size": 3.6, "mean_absolute_difference_in_changes_between_members_as_percent_of_their_mean_size": 11.2}, "PBEsol against r²SCAN": {"on_each_member's_sign": {"agree": 4, "disagree": 0}, "on_each_pair's_order": {"agree": 5, "disagree": 0, "too_close_to_tell": 1}, "mean_difference": 0.505, "mean_absolute_difference_as_percent_of_the_mean_size": 9.7, "mean_absolute_difference_in_changes_between_members_as_percent_of_their_mean_size": 24.7}}}]}